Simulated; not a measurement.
{"reaction": "SiHCl3 + SiF4 → SiHCl2F + SiClF3", "what": "Exchange of ligands in the gas: Cl on Si changes places with F on the Si of SiF4.", "about": "One reaction of two uncharged molecules in the gas. The first is a precursor for atomic layer or chemical vapour deposition, a fragment of one or the product of its earlier exchanges, and the other a co-reactant, etchant, by-product or radical that it may meet. Such reactions run where doses overlap, and are only analogues of those on a surface. The reaction was listed by rule, so the same pair may react faster in another way, and its molecules may never have been made. Each is taken as a monomer, though some, such as BH3 and many of Al's, dimerise. Formulas show which atoms are joined, and no multiple bonds.", "method": {"program": "PySCF 2.15.1, in Gaussian basis sets with density fitting. Elements beyond Kr have scalar-relativistic core potentials, and lighter ones no relativity.", "search": "The learned potential OrbMol-v2 searched each molecule's shapes, conformers and spins. It sought the path from random guesses with the bonds half made, and by drawing the free molecules together, and followed each saddle down on both sides. Isomers of one complex are taken to interconvert freely.", "structures": "The lowest few forms of each molecule and the lowest path's saddles were relaxed in ωB97X-D3(BJ), in def2-TZVP with def2-SVP on C and H. So were that path's intermediates, and the reactants' complex and the deepest one where the potential binds them by over 34 kJ/mol, in one whole spin. That functional also gave the harmonic vibrations (by finite differences), the dipoles, the Mayer bond orders and the Hirshfeld charges, whose free atoms are spherical, spin-restricted Hartree–Fock ones.", "energies": "Single points on those structures in def2-TZVPD, with no counterpoise correction. ωB97M-V is the main method, and each molecule has the spin that is lowest in it. Open shells are unrestricted, and so is a singlet saddle, pair's complex or molecule with a partly filled d shell, where ωB97X-D3(BJ) finds that lower. Those states were tested for stability only in that functional, from which the others start. The d⁰ molecules of Cr, Ru and Os were tested too, unless a doubt says otherwise, but are taken as open shells only where all four functionals prefer that by 8 kJ/mol or more, since exact exchange favours it. Other singlet molecules are restricted and untested. r²SCAN has no exact exchange, and usually puts barriers too low. Spin–orbit coupling is left out, but for the levels of free O, OH and halogen atoms, which are from separate first-order PBE0 runs in our DFT code.", "CCSD(T)": "On restricted Hartree–Fock orbitals with a frozen core, in def2-TZVPP, plus MP2's change on going to def2-QZVPP. It isn't extrapolated to a complete basis. Transition metals' outer s and p shells, and the d shells of Ga to Br and In to I, are correlated in these valence bases with no counterpoise correction, which overbinds their saddles and complexes (by up to 26 kJ/mol, or 39%, in a few tests in MP2).", "thermal_terms": "Ideal gases at 1 bar, of rigid rotors with unscaled harmonic vibrations, each in one conformer. The entropy of modes under about 100 cm⁻¹ is damped by Grimme's formula. All the methods share these terms.", "rates": "Transition-state theory from the free reactants over each saddle, with Eckart's tunnelling. That is in series with their meeting, as hard spheres 5 Å across, and with the products' parting, by detailed balance with such a meeting (or for a single product, with its falling apart at kT/h). They're forward rates, in the limit of high pressure, with any complex in a steady state. An error of 10 kJ/mol changes one eightfold at 300 °C. The shared entropies' error can be tenfold too, and isn't in the spread."}, "known_errors": ["Against measurements on small molecules, ωB97M-V missed three of our five marks. Its reaction enthalpies are off by 7 kJ/mol on average (8%) in 27 cases with no transition metal, which passed, and by 20 (24%) in 14 with one, which missed. Its 16 rates of abstraction are off threefold on average, which passed. Its 12 other rates are off twentyfold, and their changes between like cases by 106%, which missed. The worst are its only two of transition metals: Ti(NMe2)4 with NH3 is ten million times too slow, for no known reason, and Fe(CO)4 with H2, which changes spin, 20,000 times too fast. Its 20 activation energies are off by 7 kJ/mol (42%), which missed. In that order CCSD(T), which lacks that Ti case, is off by 6%, 16%, elevenfold, eightfold and 21%. Four more cases have no calculated rate. Nearly all the rates are of silanes and germanes, and none is of Mo, W, Ru, Rh or Ir, nor of an exchange between centres, a silylation, an addition to an oxo or a transfer of O.", "In 47 random cases with a rate, most of them small, a separate search from other random starts gave one over ten times higher in 1 (2%), by 300,000 times, and over ten times lower in 2.", "DFT refines only the potential's lowest saddle for a stage, unless that fails. "], "molecules": {"SiHCl3": {"spin": "singlet", "reacting_bonds": ["Si–Cl 2.03 Å, order 1.22"], "charges_e": ["Si +0.35"], "dipole_D": 0.83, "symmetry_number": 3}, "SiF4": {"spin": "singlet", "reacting_bonds": ["Si–F 1.57 Å, order 1.20"], "charges_e": ["Si +0.69"], "dipole_D": 0.0, "symmetry_number": 12}, "SiHCl2F": {"spin": "singlet", "reacting_bonds": ["Si–F 1.59 Å, order 1.15"], "charges_e": ["Si +0.43"], "dipole_D": 1.05, "symmetry_number": 1}, "SiClF3": {"spin": "singlet", "reacting_bonds": ["Si–Cl 2.00 Å, order 1.28"], "charges_e": ["Si +0.59"], "dipole_D": 0.63, "symmetry_number": 3}}, "reaction_enthalpy_at_298_K_kJ_mol": {"ωB97M-V": 3.6, "PW6B95-D3(BJ)": 5.5, "PBE0-D3(BJ)": 6.5, "r²SCAN-D4": 4.0, "CCSD(T)": 7.3, "range": "3.7 kJ/mol, of values near zero", "signs": "agree"}, "of_which_zero_point_kJ_mol": -0.4, "reaction_entropy_at_298_K_J_mol_K": 21.0, "ωB97M-V_reaction_free_energy_at_1_bar_kJ_mol": {"100 °C": -4.2, "200 °C": -6.4, "300 °C": -8.5, "400 °C": -10.7}, "paths": [{"whole_spin": "singlet", "tries": 192, "path": "The lowest found. A lower one may exist.", "stages": [{"saddle_between": "the reactants' complex and the products' complex, by descents in DFT", "imaginary_mode_cm-1": "152i", "enthalpy_over_the_free_reactants_at_298_K_kJ_mol": {"ωB97M-V": 155.6, "PW6B95-D3(BJ)": 153.2, "PBE0-D3(BJ)": 157.6, "r²SCAN-D4": 155.0, "CCSD(T)": 177.4, "range": "24.2 kJ/mol, 15% of their mean size", "signs": "agree"}, "of_which_zero_point_kJ_mol": 1.6, "entropy_at_298_K_J_mol_K": -159.2, "parting": ["Si–Cl 2.32 Å, order 0.65", "Si–F 1.88 Å, order 0.57"], "forming": ["Si–F 1.83 Å, order 0.62", "Si–Cl 2.17 Å, order 0.83"], "charge_on_the_first_reactants_atoms_e": 0.14, "structure_Å": "Cl 0.00 0.00 0.00; Si -0.69 1.72 0.80; H -1.13 2.80 -0.09; Cl -2.55 1.20 1.57; Cl 0.08 1.77 2.99; F 0.94 2.54 0.77; Si 2.00 2.52 2.32; F 2.16 4.07 2.10; F 2.58 2.39 3.80; F 2.96 1.54 1.55"}]}], "rates": {"°C": [100, 200, 300, 400], "log10_rate_constant_cm3_per_molecule_and_s": {"ωB97M-V": [-36.6, -31.9, -28.8, -26.6], "PW6B95-D3(BJ)": [-36.3, -31.6, -28.6, -26.4], "PBE0-D3(BJ)": [-36.9, -32.1, -29.0, -26.7], "r²SCAN-D4": [-36.5, -31.8, -28.7, -26.5], "CCSD(T)": [-39.6, -34.3, -30.8, -28.3], "range": [3.3, 2.7, 2.2, 1.9]}, "ωB97M-V_log10_chance_per_collision": [-27.1, -22.4, -19.3, -17.2], "ωB97M-V_limited_at_300_°C_by": "a saddle", "ωB97M-V_tunnelling_factor_at_the_highest_saddle": [1.0, 1.0, 1.0, 1.0]}, "run_times": ["search over shapes, conformers and spins, with the learned potential OrbMol-v2, 4 runs (5 atoms): 12 to 21 s each on 4 vCPUs (AMD EPYC, Intel Xeon).", "ωB97X-D3(BJ) relaxations and vibrations, and single points in four functionals, in PySCF, 3 runs (5 atoms): 58 to 83 s each on 8 vCPUs (AMD EPYC, Intel Xeon).", "ωB97X-D3(BJ) relaxations and vibrations, and single points in four functionals, in PySCF (5 atoms): 121 s on 4 vCPUs (Intel Xeon).", "search for a reaction's path, with the learned potential OrbMol-v2, 2 runs (10 atoms): 206 to 303 s each on 16 vCPUs (AMD EPYC).", "ωB97X-D3(BJ) saddle search and vibrations, and single points in four functionals, in PySCF (10 atoms): 1,689 s on 16 vCPUs (AMD EPYC).", "CCSD(T) in a triple-zeta basis, and MP2 in that and a quadruple-zeta one, in PySCF (10 atoms): 1,639 s on 16 vCPUs (AMD EPYC).", "CCSD(T) in a triple-zeta basis, and MP2 in that and a quadruple-zeta one, in PySCF, 2 runs (5 atoms): 143 to 154 s each on 4 vCPUs (AMD EPYC).", "CCSD(T) in a triple-zeta basis, and MP2 in that and a quadruple-zeta one, in PySCF, 2 runs (5 atoms): 86 to 111 s each on 8 vCPUs (AMD EPYC)."]}